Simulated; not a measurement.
{"property": "local vibrational modes of a defect", "host": "wurtzite GaN", "formula": "GaN", "defect": "B on a site of Ga paired with F on a site of N", "symbol": "B_Ga–F_N", "charge": "0", "space_group_of_the_host": "P6_3mc", "series": ["Local modes of B on a site of Ga paired with another defect, in wurtzite GaN", "Local modes of B_Ga–F_N in wurtzite GaN, by charge", "Local modes of B_Ga–F_N(0) across hosts"], "method": "Every value is calculated by DFT, and not measured, in the plane-wave PAW program VASP 6.6.1, and is in the meta-GGA r²SCAN unless it's under another method's name. The cell has 72 sites, on the lattice of r²SCAN in our DFT code, with one mean-value k-point, a cutoff of 500 eV and the PAW files B_GW, F_GW_new, Ga_d_GW and N_GW_new. Each run began with a rough one in PBEsol. The form and spin that it starts from were the lowest at this charge in HSE06, in a search of many sites, shapes and spins in our DFT code, on an earlier build, in which this charge is stable for some Fermi levels. That leaves out states whose carrier spreads into the host's bands. Such a search misses a lower form in about 4% of cases. r²SCAN relaxed that start, and moved each light atom (B#2 and F#1) by ±0.02 Å along three axes. The other force constants began as the perfect supercell's in r²SCAN, with guessed springs for new bonds. Those that a local mode needs were then calculated, by further moves along it, until at least 95% of it lay along calculated moves. That analysis is by our own code. To compare methods, the screened hybrid HSE06 and the GGAs PBEsol and RPBE were each set to relax the defect in that cell, and to move it there along the highest of those modes, up to three (only the highest of a degenerate set), allowing for a small change in their shape. All keep that one lattice. Each method's own would change its values. There is no dispersion term, spin–orbit coupling, temperature or zero-point expansion of the lattice.", "lab_check": "For modes of heavier atoms, r²SCAN passed a check against 45 measured lines in semiconductors, with none in an oxide. It found no mode for one. Its harmonic values of the rest were 2.0% off on average and 9% at worst, and its changes between defects in one host were 8% off, with the right sign in 269 of the 270 that were over 3%. HSE06 was about 2% off, and PBEsol and RPBE 3 to 4% too low. Over both H and heavier atoms, 45 isotope shifts were 4.6% off. Most of the measured lines were read in abstracts, reviews and tables, and no mode in a gap of the host's bands was among them.", "known_error": "In 95 defects in oxides, nitrides and other crystals with wide gaps, a cell of about twice this size changed local modes by 0.5% on average and 2.6% at most, but for one that relaxed otherwise. A 2×2×2 k-mesh changed those of about 120 defects by 0.2% on average and 3% at most. Harder PAW files at 950 eV changed 115 defects' modes by 0.5% on average and 7% at most. Moving every atom changed three defects' by at most 0.2%. A mode near a band's edge can count as local in one cell and not in another, and one can be missed if it's weakly localised, above all in a gap, or if it lies mostly on a displaced neighbour. Under 1,000 cm⁻¹ HSE06's values, which come from its forces, are now and then rough. ", "definitions": "A local mode here lies outside the perfect crystal's phonon bands (over 1% above their top, or in a gap and 2.5% clear of them), and has at least 30% of its kinetic energy on the light atoms and their neighbours. The defect's other atoms may have modes of their own, which are given apart, and only where they were calculated and lie over 2% above the bands. The point group is that of the atoms within about 3 Å of the defect, to 0.05 Å. Modes that it makes degenerate are given as one, at their mean, since the cell's shape and its k-points can split them, and can lower the point group too. Wavenumbers are harmonic unless they're called anharmonic, and are for each element's commonest isotope. Whether a mode shows in infrared absorption or Raman scattering isn't calculated. A light atom's force constants and own wavenumbers are with every other atom held, along its three principal axes, and aren't lines of a spectrum. Its quartiles are those of the wavenumbers among which its kinetic energy along that axis is shared once all atoms move. Inside the host's bands these are rough, since they rest mostly on the perfect crystal's force constants, and are no sharp lines. A small v is a vacancy.", "structure_in_r²SCAN": {"shape": "One F lies 0.91 Å from a 4-fold site of N, with 1 B at 1.44 Å, 3 N at 2.37 Å and 3 Ga at 2.38 to 2.39 Å. One B lies 0.39 Å from a 4-fold site of Ga, with 1 F at 1.44 Å and 3 N at 1.61 to 1.62 Å. Those two atoms are 1.44 Å apart.", "point_group": "C3v", "atoms_Å": {"F#1": "0.000 0.000 0.000", "B#2": "0.009 0.012 -1.440", "N#3": "1.376 0.803 -1.762", "N#4": "-1.359 0.802 -1.766", "N#5": "0.011 -1.576 -1.767", "Ga#6": "-1.486 0.878 1.639", "Ga#7": "0.015 -1.734 1.643", "Ga#8": "1.506 0.877 1.642"}, "largest_force_left_eV/Å": 0.01}, "electrons_in_r²SCAN": {"net_spin_μB": 0, "least_gap_within_one_spin_at_the_k_point_eV": 2.24, "energies_of_other_net_spins_above_it_unrelaxed_eV": {"2 μB": 1.96}}, "top_of_the_host's_phonon_bands_in_r²SCAN": "742 cm⁻¹, from the force constants of a perfect cell of 156 sites. Those lack the long-range field of the longest longitudinal optical waves, which may lie higher, or in a gap. Without that field a gap among the optical bands can also close, and a mode in it then isn't listed.", "local_modes": [{"r²SCAN_wavenumber_cm⁻¹": 925, "degeneracy": 1, "lies": "25% above the host's phonon bands", "shares_of_its_kinetic_energy": {"B#2": 0.79, "F#1": 0.09, "N#4": 0.03, "N#3": 0.03, "N#5": 0.03}, "moves_for_a_longest_of_1": {"F#1": "0.00 0.00 0.26", "B#2": "0.00 0.01 -1.00", "N#3": "0.03 0.02 0.18", "N#4": "-0.03 0.02 0.18", "N#5": "0.00 -0.04 0.17"}, "changes_of_bonds_with_those_moves": {"F#1–B#2": 1.26, "B#2–N#3": -0.21, "B#2–N#4": -0.2, "B#2–N#5": -0.18, "F#1–Ga#6": -0.16, "F#1–Ga#7": -0.17, "F#1–Ga#8": -0.16}, "direction_of_B#2's_move": "1° from the c axis", "isotopes_in_r²SCAN": [{"change": "¹⁰B in place of ¹¹B at B#2", "wavenumber_cm⁻¹": 961, "shift_cm⁻¹": 35.8}], "by_method_cm⁻¹": {"r²SCAN": 925, "HSE06": 967, "PBEsol": 905, "RPBE": 889}, "methods'_range_as_%_of_their_mean": 8.5}, {"r²SCAN_wavenumber_cm⁻¹": 779, "degeneracy": 2, "split_in_this_cell_into_cm⁻¹": [784, 774], "lies": "5% above the host's phonon bands, but so near them that the longest longitudinal optical waves, which the cell lacks, may reach it", "shares_of_its_kinetic_energy": {"B#2": 0.45, "N#5": 0.13, "N#3": 0.08, "N#4": 0.08, "F#1": 0.03}, "isotopes_in_r²SCAN": [{"change": "¹⁰B in place of ¹¹B at B#2", "wavenumber_cm⁻¹": 800, "shift_cm⁻¹": 21.4}], "by_method_cm⁻¹": {"r²SCAN": 784, "HSE06": 800, "PBEsol": 785, "RPBE": 801}, "methods'_range_as_%_of_their_mean": 2.2}, {"r²SCAN_wavenumber_cm⁻¹": 778, "degeneracy": 1, "lies": "5% above the host's phonon bands, but so near them that the longest longitudinal optical waves, which the cell lacks, may reach it", "shares_of_its_kinetic_energy": {"N#4": 0.26, "N#3": 0.24, "F#1": 0.15, "B#2": 0.13, "N#5": 0.1}, "moves_for_a_longest_of_1": {"F#1": "0.00 0.05 0.64", "B#2": "0.02 -0.78 0.01", "N#3": "0.51 0.60 -0.54", "N#4": "-0.53 0.60 -0.59", "N#5": "0.00 -0.41 -0.48"}, "changes_of_bonds_with_those_moves": {"F#1–B#2": 0.63, "B#2–N#3": 1.21, "B#2–N#4": 1.27, "B#2–N#5": -0.27, "F#1–N#5": 1.14, "F#1–N#4": 1.41, "F#1–N#3": 1.36, "F#1–Ga#6": -0.48, "F#1–Ga#7": -0.42, "F#1–Ga#8": -0.48}, "isotopes_in_r²SCAN": [{"change": "¹⁰B in place of ¹¹B at B#2", "no_value": "It then mixes with other modes, or no longer counts as local."}], "by_method_cm⁻¹": {"r²SCAN": 778, "HSE06": 787, "PBEsol": 762, "RPBE": 777}, "methods'_range_as_%_of_their_mean": 3.2}, {"r²SCAN_wavenumber_cm⁻¹": 462, "degeneracy": 2, "split_in_this_cell_into_cm⁻¹": [463, 461], "lies": "in the gap between the host's phonon bands, from 342 to 538 cm⁻¹", "shares_of_its_kinetic_energy": {"N#3": 0.21, "N#4": 0.21, "N#5": 0.2, "B#2": 0.18, "F#1": 0.03}, "isotopes_in_r²SCAN": [{"change": "¹⁰B in place of ¹¹B at B#2", "wavenumber_cm⁻¹": 466, "shift_cm⁻¹": 3.7}]}, {"r²SCAN_wavenumber_cm⁻¹": 411, "degeneracy": 1, "lies": "in the gap between the host's phonon bands, from 342 to 538 cm⁻¹", "shares_of_its_kinetic_energy": {"F#1": 0.54, "B#2": 0.12, "N#5": 0.05, "N#3": 0.05, "N#4": 0.05}, "moves_for_a_longest_of_1": {"F#1": "-0.01 0.00 -1.00", "B#2": "-0.01 0.01 -0.60", "N#3": "0.10 0.07 -0.34", "N#4": "-0.13 0.08 -0.32", "N#5": "-0.01 -0.14 -0.33", "Ga#6": "-0.04 0.02 0.04", "Ga#7": "0.00 -0.04 0.04", "Ga#8": "0.04 0.02 0.04"}, "changes_of_bonds_with_those_moves": {"F#1–B#2": -0.4, "F#1–N#5": -0.4, "F#1–N#4": -0.41, "F#1–N#3": -0.4, "F#1–Ga#6": 0.74, "F#1–Ga#7": 0.75, "F#1–Ga#8": 0.75}, "direction_of_F#1's_move": "0° from the c axis", "isotopes_in_r²SCAN": [{"change": "¹⁰B in place of ¹¹B at B#2", "wavenumber_cm⁻¹": 413, "shift_cm⁻¹": 2.1}]}], "light_atoms_in_r²SCAN": [{"atom": "B#2", "neighbours_Å": {"F#1": 1.44, "N#3": 1.612, "N#4": 1.613, "N#5": 1.621}, "principal_axes": [{"axis": "0.00 -0.01 1.00", "force_constant_eV/Å²": 29.3, "own_wavenumber_cm⁻¹": 851, "quartiles_cm⁻¹": [930, 930, 930]}, {"axis": "-1.00 -0.01 0.00", "force_constant_eV/Å²": 18.6, "own_wavenumber_cm⁻¹": 677, "quartiles_cm⁻¹": [460, 780, 780]}, {"axis": "-0.01 1.00 0.01", "force_constant_eV/Å²": 17.9, "own_wavenumber_cm⁻¹": 665, "quartiles_cm⁻¹": [460, 720, 770]}]}, {"atom": "F#1", "neighbours_Å": {"B#2": 1.44, "N#5": 2.368, "N#4": 2.369, "N#3": 2.375, "Ga#6": 2.38, "Ga#7": 2.389, "Ga#8": 2.394}, "principal_axes": [{"axis": "0.00 0.00 1.00", "force_constant_eV/Å²": 23.5, "own_wavenumber_cm⁻¹": 580, "quartiles_cm⁻¹": [410, 410, 770]}, {"axis": "-0.15 0.99 0.00", "force_constant_eV/Å²": 4.82, "own_wavenumber_cm⁻¹": 263, "quartiles_cm⁻¹": [120, 210, 240]}, {"axis": "0.99 0.15 0.00", "force_constant_eV/Å²": 4.67, "own_wavenumber_cm⁻¹": 259, "quartiles_cm⁻¹": [120, 200, 230]}]}], "bonds_by_method_Å": {"F#1–B#2": {"r²SCAN": 1.44, "HSE06": 1.429, "PBEsol": 1.45, "RPBE": 1.461}}, "host_crystal": {"primitive_cell_Å": ["3.1839 0.0000 0.0000", "-1.5920 2.7574 0.0000", "0.0000 0.0000 5.1846"], "supercell_matrices": {"72 sites": [[-2, 1, 1], [2, -1, 1], [3, 3, 1]]}}, "run_times": ["r²SCAN relaxation, force constants and local modes, in VASP, in the small cell (72 atoms): 4,908 s on 16 vCPUs (AMD EPYC).", "HSE06 relaxation and displacements, in VASP, in the small cell (72 atoms): 3,763 s on 32 vCPUs (AMD EPYC).", "PBEsol relaxation and displacements, in VASP, in the small cell (72 atoms): 500 s on 16 vCPUs (AMD EPYC).", "RPBE relaxation and displacements, in VASP, in the small cell (72 atoms): 613 s on 16 vCPUs (AMD EPYC).", "r²SCAN single point at another spin, in VASP, in the small cell (72 atoms): 271 s on 16 vCPUs (AMD EPYC)."]}